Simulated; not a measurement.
{"formula": "CaLa7Sc8O24", "space_group": "Pm", "property": "a calculation that gave no result", "of": {"calculation": "the phonons' Boltzmann equation", "settings": {"functional": "r2SCAN", "temperature": 300, "grain": 100}}, "method": {"name": "the phonons' Boltzmann equation, for the crystal as relaxed in r²SCAN", "program": "dft"}, "notes": ["The remaining notes are on the crystal's structure and ground state.", "Without a U, r²SCAN can turn an insulating oxide or halide with moments into a metal.", "r²SCAN can give a metal moments that are too large, or that the real one lacks, and can choose the wrong order."], "caution": "The crystal's structure or ground state is in some doubt; see the notes after the results.", "structure": {"cell": {"a": 8.094, "b": 8.083, "c": 8.105, "beta": 91.25}, "sites": [["Ca", "1a", -0.0001, 0, 0.0002], ["La", "1a", 0.0112, 0, 0.5102], ["La", "1a", 0.4995, 0, 0.4992], ["La", "1a", 0.5121, 0, 0.0084], ["La", "1b", 0.4529, 0.5, 0.0429], ["La", "1b", 0.4658, 0.5, 0.5553], ["La", "1b", 0.9557, 0.5, 0.5461], ["La", "1b", 0.9661, 0.5, 0.0558], ["Sc", "2c", 0.2308, 0.2472, 0.7798], ["Sc", "2c", 0.2309, 0.2471, 0.2744], ["Sc", "2c", 0.7341, 0.2486, 0.2745], ["Sc", "2c", 0.7362, 0.2477, 0.7798], ["O", "1a", 0.1631, 0, 0.2445], ["O", "1a", 0.2624, 0, 0.8438], ["O", "1a", 0.6685, 0, 0.7426], ["O", "1a", 0.7625, 0, 0.3464], ["O", "1b", 0.2032, 0.5, 0.7132], ["O", "1b", 0.2976, 0.5, 0.3107], ["O", "1b", 0.6994, 0.5, 0.2126], ["O", "1b", 0.7957, 0.5, 0.811], ["O", "2c", 0.1911, 0.308, 0.0269], ["O", "2c", 0.2785, 0.198, 0.5267], ["O", "2c", 0.4825, 0.1971, 0.2304], ["O", "2c", 0.4835, 0.2988, 0.8234], ["O", "2c", 0.6863, 0.3017, 0.5268], ["O", "2c", 0.7817, 0.1963, 0.0275], ["O", "2c", 0.9829, 0.2054, 0.7234], ["O", "2c", 0.9828, 0.3041, 0.3227]], "relaxed_in": "r²SCAN", "starting_structure": "a guess, made by putting other elements into another crystal's structure, and relaxing or resizing it with learned potentials"}, "ground_state": {"method": "r²SCAN", "program": "dft", "energy_above_hull_meV_per_atom": 27, "magnetic_order": "ferromagnetic", "kind_of_order_is_decided_in_this_method": false}, "notes_on_the_results": {"notes": ["The conductivity isn't settled, since in 27 of the 71 pairs of displaced supercells the electrons settled with other magnetic moments than the crystal's at rest. The supercells have other k-points and another smearing than the ground state, which can change a metal's moments too.", "The remaining notes are on the crystal's structure and ground state.", "The magnetic order is undecided, since no order with opposed spins was tried.", "The ground state's Fermi level lies less than 0.1 eV below a gap of about 4.5 eV, with 1 hole between them for every 40 atoms. A functional without exact exchange, or a high symmetry, can spread out a carrier that the real crystal traps."]}, "run_times": {"this_calculation": ["Drawing of randomly displaced supercells: 13 s on 4 vCPUs (Intel Xeon).", "r²SCAN single point, 144 runs (spin-polarised): from 2.1 min (120 atoms, 18 k-points) to 40 min (200 atoms, 12 k-points) on 16 vCPUs, summing to 25 h.", "r²SCAN single point, 2 runs (200 atoms, 18 k-points, spin-polarised): 7.2 to 10 min each on 32 vCPUs (Intel Xeon).", "Together these used 406 vCPU-hours."]}}